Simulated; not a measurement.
{"material": "P2₁/c MoO₂(010) on Fd-3m Ge(100)", "family": "metals on semiconductors and insulators", "design": {"substrate": "Ge", "film": "MoO2", "fit": 1}, "method": "One abrupt interface between two stoichiometric slabs in vacuum, at 0 K, with the film strained to the substrate. Indices are on the axes of each space group's standard setting. Each crystal was relaxed beforehand in r²SCAN+rVV10 in VASP. The learned potential PET-MAD ranked its faces and endings, and with D3 chose the arrangement, and but for magnetic metals and some other magnets set the film's thinning and inner displacements and each slab's far face, which DFT holds as they are. r²SCAN+rVV10 in our DFT code (PAW, 480 eV, dipole correction) relaxed up to 6 Å on each side of the interface, and the same atoms of each slab alone, for up to three pairs of endings. The values are those of the pair with the highest work of separation less the cost of its two cuts, which is the potential's less what the bare slabs gain in DFT. Band edges are those of the unstrained bulk crystals in HSE06, plus any spin–orbit shift from r²SCAN in VASP, lined up by the atoms' potentials in each slab's middle, and followed to the interface along any field there.", "check_against_measurements": {"summary": "The barriers were compared with published measurements on 249 pairs, whatever face was measured and with a pair's two barriers related by its measured gap, and were 0.45 eV off for electrons and 0.53 for holes (root mean square), with the largest misses on wide gaps. Their differences between two substrates under one metal beat predicting none, though for electrons only narrowly without the gaps of over 5 eV, but those between two metals on one substrate didn't: they were 0.44 eV off against 0.38, though 70% of those measured at 0.2 eV or more had the right sign. The works were compared with those of 62 pairs, mostly from liquid drops on ceramics or glass and then raised by 28% (the median by which the solid metals' calculated surface energies exceed their liquids' measured surface tensions), and were 0.76 J/m² too high on average, most of all on nitrides, SiC and diamond, and their differences were worse than predicting none (1.04 against 0.54 J/m²). The dipole is unchecked. Where two metals' barriers were calculated to differ by 0.65 eV or more, the measured difference was typically a third of that, so a ranking of metals is the calculation's, and may not hold in real contacts. The 25 electron barriers that were calculated at 0.6 eV or less, with 1.5 eV or more for holes, were 0.5 eV too low on average. About a fifth of the library was added after this comparison: most of its magnets, ordered alloys and semimetals, every crystal of over 24 atoms, and those with Pr, Nd or a noble gas. Eleven electron barriers with those metals, seven of them Cr's, were then 0.77 eV off, or 0.43 without Cr on BN, which was 2.2 eV too low. Three more were stopped unfinished.", "properties": {"electron barrier": {"bar": "missed, with an error in a change of substrate of 0.63 eV, against a bar of 0.40 and 1.31 for predicting no change", "least_change_taken_as_resolved": "0.65 eV"}, "hole barrier": {"bar": "missed, with an error in a change of substrate of 0.80 eV, against a bar of 0.40 and 1.71 for predicting no change", "least_change_taken_as_resolved": "0.8 eV"}}, "failed": {"a barrier's change between two metals on one substrate": "an error of 0.44 eV, against a bar of 0.40 and 0.38 for predicting no change", "work of separation": "an error in a change of 1.04 J/m², against a bar of 0.45 and 0.54 for predicting no change"}}, "known_limit": "Against measurements of liquid metals on crystals with a gap, this method's works of separation did worse than predicting no change. They are those of ideal, clean faces, and can be many times the measured ones, above all on diamond, SiC and nitrides. Our DFT code often warns that a k-mesh, which is shifted off Γ, lacks the crystal's symmetry. For 107 bulk crystals with that warning, the HSE06 gaps were within 0.1 eV of VASP's. Its effect on the slabs is untested.", "warnings": ["MoO₂ is taken to have no magnetic order, and so has no spin here, whether or not r²SCAN would give it a moment.", "Nothing tests how far the two crystals would react in time, or whether this interface could be grown. Other faces, endings or oxygen contents can give very different values."], "caution": "Some of these results are doubtful; see the notes after them.", "substrate": {"formula": "Ge", "space_group": "Fd-3m", "lattice_lengths_A": [5.658, 5.658, 5.658], "face": "(100)", "cells_in_the_ending": 1, "outer_planes_before_relaxing": "Ge, Ge at 1.4 Å, Ge at 2.8 Å", "hse06_gap_eV": 0.67, "r2scan_rvv10_gap_without_spin_orbit_coupling_eV": 0.44, "spin_orbit_coupling_included": true, "bare_ionisation_energy_eV": 4.46, "bare_electron_affinity_eV": 3.79}, "film": {"formula": "MoO2", "space_group": "P2_1/c", "lattice_lengths_A": [5.534, 4.865, 5.636], "face": "(010)", "cells_in_the_ending": 1, "outer_planes_before_relaxing": "O₂, Mo₂ at 1.1 Å, O₂ at 2.1 Å, O₂ at 2.5 Å", "on_the_relaxed_bare_face": "each element's outermost atom lies at a depth of 0.0 Å for O and 1.3 Å for Mo", "note": "The lattice lengths are the unstrained crystal's, and the bare levels the strained film's.", "bare_work_function_eV": 6.17}, "fit": "3 cells of MoO₂(010) on 5 of Ge(100), with [001] along [001], in 80.0 Å² and 180 atoms; the film is strained by +0.5% and −1.5% in the plane and +0.5% along its normal", "values": {"electron_barrier_eV": 0.88, "hole_barrier_eV": -0.21, "work_of_separation_J_per_m2": 1.32, "shortest_distance_across_A": 1.86, "interface_dipole_eV": 1.5}, "standard_errors": {"electron_barrier_eV": 0.21, "hole_barrier_eV": 0.21, "interface_dipole_eV": 0.21}, "definitions": {"electron_barrier_eV": "The substrate's conduction edge less the Fermi level.", "hole_barrier_eV": "The Fermi level less the substrate's valence edge.", "work_of_separation_J_per_m2": "The energy to part the interface into two relaxed slabs, with the film still strained.", "shortest_distance_across_A": "The shortest distance between an atom of the substrate and one of the film.", "interface_dipole_eV": "How far joining raises the film's levels against the substrate's, from where a common vacuum level puts them.", "standard_errors": "Rough allowances for tied endings, a field in a slab, charge in r²SCAN's bands or a semimetal's gap on the k-mesh. They aren't statistical, and leave out the method's own error."}, "search": ["the learned potential PET-MAD, with D3's dispersion, relaxed 32 placings, and has a work of separation of 1.04 J/m² for this one", "Ge ends, before relaxing and in one cell of its face, in Ge, Ge at 1.4 Å, Ge at 2.8 Å", "MoO₂ ends, before relaxing and in one cell of its face, in O₂, Mo₂ at 1.1 Å, O₂ at 2.1 Å, O₂ at 2.5 Å", "the far face of Ge, away from the interface, is capped with hydrogen, which the count of atoms includes"], "other_endings": [], "bonding": "shortest distance across 1.86 Å (O–Ge, the film's atom first); contacts within 1.17 times their covalent radii and 0.7 Å of both atoms' shortest: O–Ge 5.0 per nm² at 1.86–1.90 Å, Mo–Ge 1.2 per nm² at 2.63 Å", "structure": {"cell_A": [[4.001, 4.001, 0.0], [-12.002, 8.002, 0.0], [0.0, 0.0, 50.4]], "symbols": "Ge Ge Ge Ge Ge Ge Ge Ge Ge Ge Ge Ge Ge Ge Ge Ge H H Ge Ge Ge Ge Ge Ge Ge Ge Ge Ge Ge Ge Ge Ge Ge Ge H H Ge Ge Ge Ge Ge Ge Ge Ge Ge Ge Ge Ge Ge Ge Ge Ge H H Ge Ge Ge Ge Ge Ge Ge Ge Ge Ge Ge Ge Ge Ge Ge Ge H H Ge Ge Ge Ge Ge Ge Ge Ge Ge Ge Ge Ge Ge Ge Ge Ge H H O O Mo Mo O O O O Mo Mo O O O O Mo Mo O O O O Mo Mo O O O O Mo Mo O O O O Mo Mo O O O O Mo Mo O O O O Mo Mo O O O O Mo Mo O O O O Mo Mo O O O O Mo Mo O O O O Mo Mo O O O O Mo Mo O O O O Mo Mo O O O O Mo Mo O O", "substrate_atoms": 90, "positions_from_the_learned_potential_A": [[-8.0, 10.01, 8.43], [-8.0, 8.01, 9.81], [-6.0, 8.01, 11.21], [-6.0, 10.01, 12.64], [-8.0, 10.0, 14.05], [-8.0, 12.0, 15.47], [-10.0, 8.0, 16.88], [-6.0, 10.0, 18.3], [-8.0, 10.0, 19.71], [-8.0, 8.0, 21.12], [-6.0, 8.0, 22.54], [-6.0, 10.0, 23.95], [-8.02, 9.86, 25.3], [-7.95, 7.91, 26.82], [-6.02, 8.01, 28.42], [-6.92, 10.13, 29.5], [-6.81, 10.02, 7.48], [-9.19, 10.01, 7.49], [-4.0, 6.01, 8.43], [-4.0, 4.01, 9.81], [-2.0, 4.01, 11.21], [-2.0, 6.01, 12.64], [-4.0, 6.0, 14.05], [-4.0, 8.0, 15.47], [-6.0, 4.0, 16.88], [-2.0, 6.0, 18.3], [-4.0, 6.0, 19.71], [-4.0, 4.0, 21.12], [-2.0, 4.0, 22.54], [-2.0, 6.0, 23.95], [-3.99, 6.0, 25.44], [-3.9, 4.07, 26.99], [-1.78, 4.08, 28.44], [-1.54, 6.21, 30.03], [-2.81, 6.02, 7.48], [-5.19, 6.01, 7.49], [-8.0, 6.01, 8.43], [-4.0, 8.01, 9.81], [-6.0, 4.01, 11.21], [-6.0, 6.01, 12.64], [-8.0, 6.0, 14.05], [-8.0, 8.0, 15.47], [-6.0, 8.0, 16.88], [-6.0, 6.0, 18.3], [-8.0, 6.0, 19.71], [-4.0, 8.0, 21.12], [-6.0, 4.0, 22.54], [-6.0, 6.0, 23.95], [-7.99, 5.93, 25.4], [-4.01, 7.97, 26.93], [-5.97, 4.03, 28.36], [-6.25, 5.96, 29.88], [-6.81, 6.02, 7.48], [-5.19, 10.01, 7.49], [0.01, 2.01, 8.43], [0.0, 0.01, 9.81], [-10.0, 8.01, 11.21], [2.0, 2.0, 12.64], [-0.0, 2.0, 14.05], [0.0, 4.0, 15.47], [2.0, 4.0, 16.88], [-10.0, 10.0, 18.3], [0.0, 2.0, 19.71], [0.0, 0.0, 21.12], [-10.0, 8.0, 22.54], [-10.0, 10.0, 23.95], [-0.02, 2.08, 25.34], [3.91, 3.93, 26.5], [-10.15, 7.83, 27.88], [1.27, 1.86, 29.05], [1.19, 2.02, 7.48], [-1.19, 2.01, 7.49], [0.01, 6.01, 8.43], [0.0, 4.01, 9.81], [2.0, 4.01, 11.21], [-2.0, 2.0, 12.64], [0.0, 6.0, 14.05], [-4.0, 4.0, 15.47], [-2.0, 4.0, 16.88], [-2.0, 2.0, 18.3], [0.0, 6.0, 19.71], [0.0, 4.0, 21.12], [2.0, 4.0, 22.54], [-2.0, 2.0, 23.95], [0.02, 6.13, 25.4], [0.01, 4.13, 26.77], [2.07, 4.03, 28.08], [-1.17, 1.91, 29.54], [-2.81, 2.02, 7.48], [-1.19, 6.01, 7.49], [-8.52, 7.03, 42.92], [-8.83, 9.84, 42.66], [-3.65, 6.94, 41.55], [2.41, 3.14, 41.47], [-5.05, 8.14, 40.69], [-9.81, 6.7, 40.64], [-7.75, 8.72, 40.25], [-8.29, 11.51, 40.18], [-6.32, 7.88, 39.14], [-7.04, 10.22, 39.08], [-5.04, 6.6, 38.18], [-5.57, 9.39, 38.08], [-7.59, 7.38, 37.78], [-8.38, 9.94, 37.7], [-3.7, 6.89, 36.72], [2.37, 3.22, 36.66], [-4.94, 8.18, 35.74], [-9.75, 6.73, 35.62], [-7.75, 8.74, 35.32], [-8.29, 11.51, 35.2], [-6.27, 7.92, 34.32], [-7.0, 10.24, 34.21], [-5.01, 6.6, 33.32], [-5.51, 9.39, 33.18], [-7.49, 7.44, 32.87], [-8.29, 9.96, 32.68], [-3.74, 6.9, 31.95], [2.3, 3.25, 31.85], [-4.5, 8.2, 30.8], [-9.57, 6.75, 30.66], [2.15, 4.36, 42.92], [-2.16, 3.18, 42.66], [-8.98, 8.27, 41.55], [-2.92, 4.48, 41.47], [-10.38, 9.47, 40.69], [0.86, 4.03, 40.64], [-1.08, 2.05, 40.25], [-1.63, 4.84, 40.18], [0.35, 1.21, 39.14], [-0.37, 3.56, 39.08], [-10.37, 7.93, 38.18], [1.1, 2.73, 38.08], [-0.92, 0.71, 37.78], [-1.72, 3.27, 37.7], [-9.04, 8.22, 36.72], [-2.96, 4.55, 36.66], [-10.29, 9.49, 35.72], [0.89, 4.04, 35.63], [-1.11, 2.05, 35.3], [-1.63, 4.81, 35.24], [0.37, 1.22, 34.29], [-0.4, 3.56, 34.2], [-10.32, 7.94, 33.22], [1.11, 2.74, 33.19], [-0.89, 0.75, 32.83], [-1.7, 3.34, 32.61], [-9.0, 8.22, 31.9], [-3.11, 4.53, 31.72], [-10.0, 9.56, 30.75], [0.86, 4.03, 30.82], [-3.19, 5.7, 42.92], [-3.5, 8.51, 42.66], [-2.32, 1.6, 41.55], [-8.26, 5.81, 41.47], [-3.71, 2.81, 40.69], [-4.48, 5.37, 40.64], [-2.41, 7.39, 40.25], [-6.96, 6.17, 40.18], [-0.98, 6.54, 39.14], [-5.7, 4.89, 39.08], [0.3, 5.26, 38.18], [-4.24, 4.06, 38.08], [-2.25, 6.05, 37.78], [-3.05, 8.6, 37.7], [1.63, 5.55, 36.72], [-8.29, 5.88, 36.66], [-3.63, 2.83, 35.73], [-4.42, 5.39, 35.64], [-2.42, 7.38, 35.34], [-6.95, 6.19, 35.23], [-0.97, 6.53, 34.3], [-5.69, 4.88, 34.27], [0.29, 5.27, 33.31], [-4.26, 4.04, 33.16], [-2.3, 5.99, 32.94], [-2.94, 8.59, 32.77], [1.55, 5.53, 31.82], [-8.18, 5.89, 31.79], [-3.87, 2.74, 30.79], [-4.59, 5.59, 30.72]], "relaxed_positions_A": [[-8.0, 10.01, 8.43], [-8.0, 8.01, 9.81], [-6.0, 8.01, 11.21], [-6.0, 10.01, 12.64], [-8.0, 10.0, 14.05], [-8.0, 12.0, 15.47], [-10.0, 8.0, 16.88], [-6.0, 10.0, 18.3], [-8.0, 10.0, 19.71], [-8.0, 8.0, 21.12], [-6.0, 8.0, 22.54], [-6.0, 10.0, 23.95], [-8.01, 9.87, 25.3], [-7.94, 7.92, 26.81], [-6.01, 8.04, 28.39], [-6.94, 10.11, 29.5], [-6.81, 10.02, 7.48], [-9.19, 10.01, 7.49], [-4.0, 6.01, 8.43], [-4.0, 4.01, 9.81], [-2.0, 4.01, 11.21], [-2.0, 6.01, 12.64], [-4.0, 6.0, 14.05], [-4.0, 8.0, 15.47], [-6.0, 4.0, 16.88], [-2.0, 6.0, 18.3], [-4.0, 6.0, 19.71], [-4.0, 4.0, 21.12], [-2.0, 4.0, 22.54], [-2.0, 6.0, 23.95], [-3.99, 6.0, 25.43], [-3.89, 4.07, 26.97], [-1.79, 4.07, 28.41], [-1.51, 6.23, 30.0], [-2.81, 6.02, 7.48], [-5.19, 6.01, 7.49], [-8.0, 6.01, 8.43], [-4.0, 8.01, 9.81], [-6.0, 4.01, 11.21], [-6.0, 6.01, 12.64], [-8.0, 6.0, 14.05], [-8.0, 8.0, 15.47], [-6.0, 8.0, 16.88], [-6.0, 6.0, 18.3], [-8.0, 6.0, 19.71], [-4.0, 8.0, 21.12], [-6.0, 4.0, 22.54], [-6.0, 6.0, 23.95], [-7.99, 5.94, 25.39], [-4.0, 7.97, 26.91], [-5.97, 4.04, 28.33], [-6.24, 5.99, 29.82], [-6.81, 6.02, 7.48], [-5.19, 10.01, 7.49], [0.01, 2.01, 8.43], [0.0, 0.01, 9.81], [-10.0, 8.01, 11.21], [2.0, 2.0, 12.64], [0.0, 2.0, 14.05], [0.0, 4.0, 15.47], [2.0, 4.0, 16.88], [-10.0, 10.0, 18.3], [0.0, 2.0, 19.71], [0.0, 0.0, 21.12], [-10.0, 8.0, 22.54], [-10.0, 10.0, 23.95], [-0.02, 2.07, 25.34], [3.93, 3.93, 26.51], [-10.13, 7.82, 27.9], [1.27, 1.86, 29.05], [1.19, 2.02, 7.48], [-1.19, 2.01, 7.49], [0.01, 6.01, 8.43], [0.0, 4.01, 9.81], [2.0, 4.01, 11.21], [-2.0, 2.0, 12.64], [0.0, 6.0, 14.05], [-4.0, 4.0, 15.47], [-2.0, 4.0, 16.88], [-2.0, 2.0, 18.3], [0.0, 6.0, 19.71], [0.0, 4.0, 21.12], [2.0, 4.0, 22.54], [-2.0, 2.0, 23.95], [0.01, 6.11, 25.4], [0.04, 4.11, 26.77], [2.1, 4.01, 28.08], [-1.16, 1.91, 29.49], [-2.81, 2.02, 7.48], [-1.19, 6.01, 7.49], [-8.53, 7.05, 42.89], [-8.84, 9.87, 42.63], [-3.66, 6.96, 41.53], [2.4, 3.17, 41.44], [-5.06, 8.16, 40.66], [-9.82, 6.72, 40.61], [-7.76, 8.74, 40.22], [-8.31, 11.53, 40.15], [-6.33, 7.9, 39.11], [-7.05, 10.25, 39.05], [-5.05, 6.62, 38.16], [-5.58, 9.42, 38.05], [-7.6, 7.4, 37.75], [-8.4, 9.96, 37.67], [-3.71, 6.91, 36.7], [2.36, 3.24, 36.63], [-4.96, 8.19, 35.72], [-9.77, 6.75, 35.6], [-7.77, 8.76, 35.29], [-8.31, 11.53, 35.17], [-6.29, 7.94, 34.28], [-7.01, 10.25, 34.18], [-5.02, 6.63, 33.3], [-5.51, 9.4, 33.17], [-7.51, 7.45, 32.85], [-8.3, 9.97, 32.67], [-3.76, 6.91, 31.92], [2.29, 3.28, 31.82], [-4.57, 8.22, 30.81], [-9.56, 6.76, 30.62], [2.13, 4.39, 42.89], [-2.17, 3.2, 42.63], [-9.0, 8.29, 41.53], [-2.93, 4.5, 41.44], [-10.39, 9.5, 40.66], [0.85, 4.06, 40.61], [-1.09, 2.08, 40.22], [-1.64, 4.86, 40.15], [0.34, 1.23, 39.11], [-0.38, 3.58, 39.05], [-10.38, 7.95, 38.16], [1.08, 2.75, 38.05], [-0.93, 0.74, 37.75], [-1.73, 3.29, 37.67], [-9.05, 8.24, 36.7], [-2.97, 4.57, 36.63], [-10.3, 9.52, 35.69], [0.88, 4.06, 35.61], [-1.12, 2.07, 35.27], [-1.65, 4.83, 35.2], [0.35, 1.24, 34.24], [-0.4, 3.58, 34.17], [-10.31, 7.95, 33.21], [1.12, 2.77, 33.18], [-0.88, 0.79, 32.8], [-1.71, 3.33, 32.59], [-9.01, 8.24, 31.87], [-3.12, 4.55, 31.71], [-10.1, 9.56, 30.78], [0.8, 4.08, 30.81], [-3.2, 5.72, 42.89], [-3.51, 8.53, 42.63], [-2.33, 1.63, 41.53], [-8.27, 5.84, 41.44], [-3.73, 2.83, 40.66], [-4.49, 5.39, 40.61], [-2.42, 7.41, 40.22], [-6.97, 6.2, 40.15], [-1.0, 6.57, 39.11], [-5.71, 4.91, 39.05], [0.28, 5.28, 38.16], [-4.25, 4.08, 38.05], [-2.26, 6.07, 37.75], [-3.06, 8.63, 37.67], [1.62, 5.58, 36.7], [-8.31, 5.91, 36.63], [-3.64, 2.85, 35.71], [-4.44, 5.4, 35.62], [-2.44, 7.4, 35.3], [-6.97, 6.18, 35.2], [-0.98, 6.55, 34.27], [-5.7, 4.89, 34.23], [0.26, 5.31, 33.32], [-4.27, 4.04, 33.14], [-2.32, 6.0, 32.9], [-2.95, 8.61, 32.72], [1.57, 5.53, 31.76], [-8.21, 5.93, 31.76], [-3.86, 2.76, 30.76], [-4.58, 5.6, 30.68]], "largest_force_eV_per_A": 0.065}, "notes_on_the_results": {"warnings": ["The Fermi level has reached r²SCAN's own valence band, whose carriers hold it back, so the barriers are less sure. The edges are read just behind the relaxed atoms.", "A negative barrier's size isn't reliable, since the edges were corrected after the charge had settled, and the k-mesh misses the band's extremum. It means that there is little or no barrier, and that the other is about the gap."]}, "run_times": ["structure search with the learned potential PET-MAD and D3 (180 atoms): 360 s on 16 vCPUs (AMD EPYC).", "r²SCAN+rVV10 potentials and edges of a bulk crystal in our DFT code (2 atoms): 3 s on 16 vCPUs (AMD EPYC).", "HSE06 band edges of a bulk crystal in our DFT code (2 atoms): 4 s on 16 vCPUs (AMD EPYC).", "r²SCAN+rVV10 relaxation of a slab in our DFT code, 3 runs (90 to 180 atoms): 212 to 1,224 s each on 16 vCPUs (AMD EPYC, Intel Xeon).", "r²SCAN+rVV10 single point of a slab in our DFT code (180 atoms): 151 s on 60 vCPUs (AMD EPYC).", "r²SCAN+rVV10 single point of a slab in our DFT code, 2 runs (90 atoms): 89 to 108 s each on 16 vCPUs (Intel Xeon)."]}